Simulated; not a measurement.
{"formula": "Li2NiSi3", "space_group": "P6_3/mmc", "property": "orbital make-up of the electronic states", "method": {"name": "r²SCAN, with Löwdin's projections of the states", "program": "our DFT code", "known_error": "In our tests on 61 crystals, our DFT code and VASP agreed within 0.05 eV on a centre and 1 point on a share nine times in ten, but another choice of orbitals often changes a share by 10 to 60% of itself, and typically moves a centre by 0.1 eV, or by 0.3 for an early metal's d and 0.7 for a metal's p."}, "notes": ["Our DFT code projects the states on free atoms' orbitals, made orthogonal by Löwdin's method, and our own script averages over energy, so counts and shares are approximate.", "A shell's centre is the mean energy of the middle 80% of its filled states, over all its element's atoms, and its marks are the means around their 10% and 90% points. Its count includes its share of the bonds, so a formally empty shell has one too.", "Energies are from the Fermi level, and states are counted down to −12 eV, or −17 for Si 3p. A shell may have gaps between its marks, so its centre is a mean and needn't be a level. Weight in a distant band can pull a mark far out, and the centre too.", "Densities of states are of both spins, and are converged to about 5%, except beside narrow peaks and in dips. Those at the Fermi level are averaged over about 0.1 eV, so beside a steep edge they take in its tail.", "The rest of the states lies in shells that aren't named, such as most elements' outer s, or in no orbital, as between the atoms. Most metals' empty p shells aren't projected on, so their neighbours' counts and shares take in part of that weight."], "structure": {"cell": {"a": 4.964, "c": 7.435}, "sites": [["Li", "4f", "1/3", "2/3", 0.0639], ["Ni", "2a", 0, 0, 0], ["Si", "6h", 0.83, 0.66, 0.25]], "relaxed_in": "r²SCAN", "starting_structure": "a guess, made by putting other elements into another crystal's structure, and relaxing or resizing it with learned potentials"}, "values": {"filled_shells": {"Ni 3d": {"electrons_per_atom": 8.9, "centre_eV": -2.92, "lower_mark_eV": -4.4, "upper_mark_eV": -1.7}, "Si 3p": {"electrons_per_atom": 3.2, "centre_eV": -4.36, "lower_mark_eV": -9.4, "upper_mark_eV": -1.2}}, "states_at_the_fermi_level_per_eV_per_atom": 0.13, "mean_states_per_eV_per_atom_in_ranges_from_the_fermi_level": {"−1.5 to 0 eV": 0.25, "−0.3 to 0 eV": 0.14, "0 to 0.3 eV": 0.14, "0 to 1.5 eV": 0.27}, "shares_at_the_fermi_level_percent": {"Si 3p": 47, "Ni 3d": 26, "the rest": 27}, "states_at_the_fermi_level_per_eV_per_atom_of_its_element": {"Ni 3d": 0.21, "Si 3p": 0.13}}, "ground_state": {"method": "r²SCAN", "program": "our DFT code", "energy_above_hull_meV_per_atom": 0, "magnetic_order": "none"}, "notes_on_the_results": {"notes": ["Within 1.5 eV of the Fermi level the density of states, per eV and atom and averaged over about 0.1 eV, is highest (0.57) at the lower end of that range. Within 1.5 eV of the Fermi level it is lowest (0.13) at +0.05 eV."]}, "run_times": {"this_property": ["Our DFT code, r²SCAN single point with density of states (12 atoms, 320 k-points, 2,025-point k-mesh for the density of states): 9 s on 16 vCPUs (Intel Xeon)."]}}